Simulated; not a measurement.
{"series": "Adsorption of compounds of Zn on hydroxylated α-Al₂O₃(0001), with 15.3 bridging OH per nm²", "what_changes": "the ligands", "about": "These values are gathered from the members' own records, and the series may have further members that aren't given here. A pair of members is compared in the methods that have both. The methods disagree on it if two put it in opposite orders, each by more than any stated margin, and it's otherwise too close to tell if one is within that margin. Signs are counted likewise. A percentage is null where the mean size is within the margin. Agreement between methods doesn't show that they're right.", "quantities": [{"quantity": "adsorption energy, in eV", "methods_and_checks": ["Plane-wave PAW DFT, with one adsorbate in a periodic slab's cell. A learned potential proposed the poses, r²SCAN+rVV10 relaxed the best, and the other functionals took its lowest structure, which they relaxed again on metals and left as it was elsewhere, so another form may be lower in them. Each value is for the lowest structure found in which the adsorbate stays whole, counted from the clean slab and the free adsorbate, and is negative for binding. A member that reacted in every start, or in effect in its lowest structure, is missing. Reactions weren't searched for and no barrier was calculated, so a member with no remark on a lower product may be only metastable too. Members can also differ in their cell, as each one's coverage shows, and unlike surfaces in their slab's thickness and in how fully they're ended."], "members": [{"member": "ZnCl2", "note": "0.7 per nm²; Zn bonded to the surface's O at 2.06 Å, hydrogen-bonded; its class is unchecked against measurements", "r²SCAN+rVV10": -1.92, "rev-vdW-DF2": -1.59, "RPBE-D3": -1.69, "HSE06-D3": -2.01, "ωB97M-V": -1.84}, {"member": "ZnMe2", "note": "0.7 per nm²; Zn bonded to the surface's O at 2.17 Å; its class is unchecked against measurements", "r²SCAN+rVV10": -0.78, "rev-vdW-DF2": -0.55, "RPBE-D3": -0.75, "HSE06-D3": -0.84, "ωB97M-V": -0.78}, {"member": "ZnEt2", "note": "0.7 per nm²; Zn bonded to the surface's O at 2.16 Å; its class is unchecked against measurements", "r²SCAN+rVV10": -0.88, "rev-vdW-DF2": -0.64, "RPBE-D3": -0.87, "HSE06-D3": -0.95, "ωB97M-V": -0.9}, {"member": "Zn(iPr)2", "note": "0.7 per nm²; Zn bonded to the surface's O at 2.15 Å; its class is unchecked against measurements", "r²SCAN+rVV10": -0.93, "rev-vdW-DF2": -0.69, "RPBE-D3": -0.94, "HSE06-D3": -1.03, "ωB97M-V": -0.98}, {"member": "Zn(acac)2", "note": "0.7 per nm²; Zn bonded to the surface's O at 2.05 Å, hydrogen-bonded; its class is unchecked against measurements", "r²SCAN+rVV10": -2.01, "rev-vdW-DF2": -1.75, "RPBE-D3": -2.0, "HSE06-D3": -2.14, "ωB97M-V": -2.08}], "agreement": {"margin": 0.05, "all methods": {"on_each_member's_sign": {"agree": 5, "disagree": 0}, "on_each_pair's_order": {"agree": 9, "disagree": 0, "too_close_to_tell": 1}}, "rev-vdW-DF2 against r²SCAN+rVV10": {"on_each_member's_sign": {"agree": 5, "disagree": 0}, "on_each_pair's_order": {"agree": 9, "disagree": 0, "too_close_to_tell": 1}, "mean_difference": 0.26, "mean_absolute_difference_as_percent_of_the_mean_size": 19.9, "mean_absolute_difference_in_changes_between_members_as_percent_of_their_mean_size": 6.3}, "RPBE-D3 against r²SCAN+rVV10": {"on_each_member's_sign": {"agree": 5, "disagree": 0}, "on_each_pair's_order": {"agree": 9, "disagree": 0, "too_close_to_tell": 1}, "mean_difference": 0.054, "mean_absolute_difference_as_percent_of_the_mean_size": 4.4, "mean_absolute_difference_in_changes_between_members_as_percent_of_their_mean_size": 14.3}, "HSE06-D3 against r²SCAN+rVV10": {"on_each_member's_sign": {"agree": 5, "disagree": 0}, "on_each_pair's_order": {"agree": 9, "disagree": 0, "too_close_to_tell": 1}, "mean_difference": -0.09, "mean_absolute_difference_as_percent_of_the_mean_size": 6.9, "mean_absolute_difference_in_changes_between_members_as_percent_of_their_mean_size": 4.9}, "ωB97M-V against r²SCAN+rVV10": {"on_each_member's_sign": {"agree": 5, "disagree": 0}, "on_each_pair's_order": {"agree": 9, "disagree": 0, "too_close_to_tell": 1}, "mean_difference": -0.012, "mean_absolute_difference_as_percent_of_the_mean_size": 3.4, "mean_absolute_difference_in_changes_between_members_as_percent_of_their_mean_size": 10.0}}}]}